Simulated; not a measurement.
{"material": "Ia-3 Dy₂O₃(110) on Fd-3m MgSc₂S₄(110)", "family": "junctions of semiconductors and insulators", "design": {"substrate": "MgSc2S4", "film": "Dy2O3", "fit": 1}, "method": "One abrupt interface between two stoichiometric slabs in vacuum, at 0 K, with the film strained to the substrate. Indices are on the axes of each space group's standard setting. Each crystal was relaxed beforehand in r²SCAN+rVV10 in VASP. The learned potential PET-MAD ranked its faces and endings, and with D3 chose the arrangement, and but for magnetic metals and some other magnets set the film's thinning and inner displacements and each slab's far face, which DFT holds as they are. r²SCAN+rVV10 in our DFT code (PAW, 480 eV, dipole correction) relaxed up to 6 Å on each side of the interface, and the same atoms of each slab alone, for up to three pairs of endings. The values are those of the pair with the highest work of separation less the cost of its two cuts, which is the potential's less what the bare slabs gain in DFT. Band edges are those of the unstrained bulk crystals in HSE06, plus any spin–orbit shift from r²SCAN in VASP, lined up by the atoms' potentials in each slab's middle, and followed to the interface along any field there.", "check_against_measurements": {"summary": "The valence offsets were compared with published measurements on 103 pairs, whatever face was measured, and the conduction offsets on 40, many of them derived from measured gaps. They were 0.91 and 0.93 eV off (root mean square). Half of the valence offsets were within 0.38 eV, but 19 missed by over 1 eV, and the worst by 3.9 eV. Sorted afterwards, those with a face that is said to be made neutral by a partly filled plane, or with a warning of a field, did no better than predicting no change, and those with a gap of over 6 eV were about 1.2 eV off. The work and the dipole are unchecked. About a fifth of the library was added after this comparison: most of its magnets, ordered alloys and semimetals, every crystal of over 24 atoms, and those with Pr, Nd or a noble gas.", "properties": {"valence offset": {"bar": "missed, with a mean error in a change of 0.92 eV, against a bar of 0.35 and 1.76 for predicting no change", "least_change_taken_as_resolved": "0.95 eV"}, "conduction offset": {"bar": "missed, with a mean error in a change of 0.70 eV, against a bar of 0.35 and 1.42 for predicting no change", "least_change_taken_as_resolved": "0.95 eV"}}}, "known_limit": "Where our DFT code holds a lanthanide's 4f shell in the core, it uses pslibrary's PAW files with an added f projector. That projector was set by agreement with VASP, so a repeat in VASP isn't wholly independent. Our DFT code often warns that a k-mesh, which is shifted off Γ, lacks the crystal's symmetry. For 107 bulk crystals with that warning, the HSE06 gaps were within 0.1 eV of VASP's. Its effect on the slabs is untested.", "warnings": ["The 4f electrons of Dy are held in the core, as for a trivalent atom, by pslibrary's PAW files with an added f projector that was set by agreement with VASP.", "Only those faces of Dy₂O₃ that have small cells were tried, so it may have one of lower energy.", "Nothing tests how far the two crystals would react in time, or whether this interface could be grown. Other faces, endings or oxygen contents can give very different values."], "caution": "Some of these results are doubtful; see the notes after them.", "substrate": {"formula": "MgSc2S4", "space_group": "Fd-3m", "lattice_lengths_A": [10.634, 10.634, 10.634], "face": "(110)", "cells_in_the_ending": 1, "outer_planes_before_relaxing": "ScS₂, Mg₂Sc₂S₄ at 2.0 Å (the cut goes through a plane of Sc₂S₄, and leaves it partly filled, with ScS₂)", "on_the_relaxed_bare_face": "each element's outermost atom lies at a depth of 0.0 Å for S, 0.4 Å for Sc and 1.6 Å for Mg", "hse06_gap_eV": 2.61, "r2scan_rvv10_gap_without_spin_orbit_coupling_eV": 1.96, "spin_orbit_coupling_included": false, "bare_ionisation_energy_eV": 6.31, "bare_electron_affinity_eV": 3.71}, "film": {"formula": "Dy2O3", "space_group": "Ia-3", "lattice_lengths_A": [10.57, 10.57, 10.57], "face": "(110)", "cells_in_the_ending": 1, "outer_planes_before_relaxing": "Dy₃O₃, DyO₃ at 0.4 Å, DyO₃ at 1.9 Å, Dy₃O₂ at 2.2 Å", "on_the_relaxed_bare_face": "each element's outermost atom lies at a depth of 0.0 Å for O and 0.1 Å for Dy", "note": "The lattice lengths are the unstrained crystal's, and the bare levels the strained film's.", "hse06_gap_eV": 5.49, "r2scan_rvv10_gap_without_spin_orbit_coupling_eV": 4.43, "spin_orbit_coupling_included": true, "bare_ionisation_energy_eV": 5.87, "bare_electron_affinity_eV": 0.38}, "fit": "2 cells of Dy₂O₃(110) on 2 of MgSc₂S₄(110), with [001] along [001], in 159.9 Å² and 340 atoms; the film is strained by +0.6% and +0.6% in the plane and −0.4% along its normal", "values": {"valence_offset_eV": -0.89, "conduction_offset_eV": 2.0, "work_of_separation_J_per_m2": 1.25, "shortest_distance_across_A": 1.89, "interface_dipole_eV": -1.33, "alignment": "straddling (type I), with the lower conduction edge in MgSc₂S₄ and the higher valence edge in MgSc₂S₄"}, "standard_errors": {}, "definitions": {"valence_offset_eV": "The film's valence edge less the substrate's.", "conduction_offset_eV": "The film's conduction edge less the substrate's.", "work_of_separation_J_per_m2": "The energy to part the interface into two relaxed slabs, with the film still strained.", "shortest_distance_across_A": "The shortest distance between an atom of the substrate and one of the film.", "interface_dipole_eV": "How far joining raises the film's levels against the substrate's, from where a common vacuum level puts them."}, "search": ["the learned potential PET-MAD, with D3's dispersion, relaxed 32 placings of 2 pairs of endings, and has a work of separation of 1.30 J/m² for this one", "MgSc₂S₄ ends, before relaxing and in one cell of its face, in ScS₂, Mg₂Sc₂S₄ at 2.0 Å (the cut goes through a plane of Sc₂S₄, and leaves it partly filled, with ScS₂)", "Dy₂O₃ ends, before relaxing and in one cell of its face, in Dy₃O₃, DyO₃ at 0.4 Å, DyO₃ at 1.9 Å, Dy₃O₂ at 2.2 Å", "the potential has no spin, and was given Y in place of Dy"], "other_endings": ["in the same DFT with Dy₂O₃ ending in DyO₃, Dy₃O₂ at 0.4 Å, O at 0.6 Å, Dy₃O₃ at 2.1 Å, which ranks 0.24 J/m² behind: valence offset −0.89 eV, conduction offset +2.00 eV, dipole −1.13 eV and work of separation 1.01 J/m², with a bare ionisation energy of 6.08 eV for Dy₂O₃ and O–Sc nearest across (its joined cell's furthest atom, of S, moved 2.07 Å; less sure, for a rearranged joined cell and a rearranged bare slab)"], "bonding": "shortest distance across 1.89 Å (O–Sc, the film's atom first); contacts within 1.17 times their covalent radii and 0.7 Å of both atoms' shortest: O–Sc 1.9 per nm² at 1.89–1.96 Å, O–Mg 1.3 per nm² at 1.98–2.01 Å, Dy–S 7.5 per nm² at 2.67–3.35 Å", "structure": {"cell_A": [[0.0, 10.634, 0.0], [-15.039, 0.0, 0.0], [0.0, 0.0, 50.4]], "symbols": "S Sc S Mg Mg Sc Sc S S S S S S Sc Sc S S Mg Mg Sc Sc S S S S S S Sc Sc S S Mg Mg Sc Sc S S S S S S Sc Sc S S Mg Mg Sc Sc S S S S S S Sc Sc S S Mg Mg Sc Sc S S S S S Sc S S Sc S Mg Mg Sc Sc S S S S S S Sc Sc S S Mg Mg Sc Sc S S S S S S Sc Sc S S Mg Mg Sc Sc S S S S S S Sc Sc S S Mg Mg Sc Sc S S S S S S Sc Sc S S Mg Mg Sc Sc S S S S S Sc S O Dy O O Dy Dy O O Dy O Dy O O O Dy Dy O O O Dy O Dy O O Dy Dy O O Dy O Dy O O O Dy Dy O O O Dy O Dy O O Dy Dy O O Dy O Dy O O O Dy Dy O O O Dy O Dy O O Dy Dy O O Dy O Dy O O O Dy Dy O O O Dy O Dy O O Dy Dy O O Dy O Dy O O O Dy Dy O O O Dy O Dy O O Dy Dy O O Dy O Dy O O O Dy Dy O O O Dy O Dy O O Dy Dy O O Dy O Dy O O O Dy Dy O O O Dy O Dy O O Dy Dy O O Dy O Dy O O O Dy Dy O O O Dy O Dy O O Dy Dy O O Dy O Dy O O O Dy Dy O O O Dy O Dy O O Dy Dy O O Dy O Dy O O O Dy Dy O O O Dy", "substrate_atoms": 140, "positions_from_the_learned_potential_A": [[-3.74, 6.37, 6.56], [-3.76, 4.11, 7.08], [-3.76, 1.55, 6.9], [-3.76, 7.93, 8.39], [-7.52, 5.18, 8.96], [-5.46, 1.17, 8.74], [-2.06, 1.18, 8.74], [-1.92, 3.83, 8.7], [-1.81, 9.4, 8.64], [-5.6, 3.83, 8.69], [-5.72, 9.39, 8.63], [-3.76, 1.48, 10.51], [-7.52, 1.29, 10.29], [-7.52, 9.35, 10.4], [-3.76, 4.07, 10.59], [-3.76, 6.58, 10.61], [-7.52, 6.78, 10.65], [-7.52, 2.66, 12.4], [-3.76, 0.0, 12.4], [-1.88, 6.65, 12.4], [-5.64, 6.65, 12.4], [-5.75, 9.23, 12.4], [-5.53, 4.07, 12.4], [-1.77, 9.23, 12.4], [-1.99, 4.07, 12.4], [-7.52, 6.72, 14.17], [-3.76, 6.57, 14.17], [-3.76, 3.99, 14.28], [-7.52, 9.3, 14.28], [-7.52, 1.25, 14.39], [-3.76, 1.41, 14.39], [-3.76, 7.98, 16.16], [-7.52, 5.32, 16.16], [-5.64, 1.33, 16.16], [-1.88, 1.33, 16.16], [-1.99, 3.91, 16.16], [-1.77, 9.38, 16.16], [-5.53, 3.91, 16.16], [-5.75, 9.38, 16.16], [-3.76, 1.41, 17.93], [-7.52, 1.25, 17.93], [-7.52, 9.3, 18.04], [-3.76, 3.99, 18.04], [-3.76, 6.57, 18.15], [-7.52, 6.72, 18.15], [-7.55, 2.67, 19.9], [-3.73, 10.49, 19.74], [-1.81, 6.66, 19.94], [-5.64, 6.66, 19.88], [-5.75, 9.2, 19.93], [-5.54, 4.07, 19.89], [-1.71, 9.21, 20.0], [-1.95, 4.04, 19.84], [-7.49, 6.71, 21.65], [-3.76, 6.52, 21.63], [-3.69, 4.02, 21.59], [-7.47, 9.28, 21.89], [-7.51, 1.25, 21.87], [-3.81, 1.43, 21.62], [-3.71, 8.28, 23.34], [-7.8, 5.28, 23.58], [-5.51, 1.24, 23.44], [-2.02, 1.27, 23.28], [-1.75, 3.89, 23.41], [-1.65, 9.46, 23.82], [-5.81, 3.82, 23.74], [-5.75, 9.45, 23.79], [-3.68, 1.52, 25.03], [-3.69, 4.47, 24.82], [-3.85, 6.81, 25.22], [-11.26, 6.37, 6.56], [-11.28, 4.11, 7.08], [-11.28, 1.55, 6.9], [-11.28, 7.93, 8.39], [-0.0, 5.18, 8.96], [-12.98, 1.17, 8.74], [-9.58, 1.18, 8.74], [-9.44, 3.83, 8.7], [-9.32, 9.4, 8.64], [-13.12, 3.83, 8.69], [-13.24, 9.39, 8.63], [-11.28, 1.48, 10.51], [-15.04, 1.29, 10.29], [-15.04, 9.35, 10.4], [-11.28, 4.07, 10.59], [-11.28, 6.58, 10.61], [-0.0, 6.78, 10.65], [0.0, 2.66, 12.4], [-11.28, 0.0, 12.4], [-9.4, 6.65, 12.4], [-13.16, 6.65, 12.4], [-13.27, 9.23, 12.4], [-13.05, 4.07, 12.4], [-9.29, 9.23, 12.4], [-9.51, 4.07, 12.4], [0.0, 6.72, 14.17], [-11.28, 6.57, 14.17], [-11.28, 3.99, 14.28], [0.0, 9.3, 14.28], [0.0, 1.25, 14.39], [-11.28, 1.41, 14.39], [-11.28, 7.98, 16.16], [0.0, 5.32, 16.16], [-13.16, 1.33, 16.16], [-9.4, 1.33, 16.16], [-9.51, 3.91, 16.16], [-9.29, 9.38, 16.16], [-13.05, 3.91, 16.16], [-13.27, 9.38, 16.16], [-11.28, 1.41, 17.93], [0.0, 1.25, 17.93], [0.0, 9.3, 18.04], [-11.28, 3.99, 18.04], [-11.28, 6.57, 18.15], [0.0, 6.72, 18.15], [-14.99, 2.6, 19.97], [-11.29, 10.49, 19.77], [-9.4, 6.64, 19.92], [-13.21, 6.64, 19.96], [-13.29, 9.19, 19.96], [-13.04, 4.06, 19.97], [-9.26, 9.2, 19.96], [-9.56, 4.06, 19.99], [-0.0, 6.65, 21.71], [-11.29, 6.54, 21.73], [-11.33, 4.02, 21.86], [-14.98, 9.12, 21.95], [-14.91, 1.16, 21.99], [-11.43, 1.4, 21.7], [-10.95, 8.17, 23.56], [-0.09, 4.91, 25.13], [-12.95, 1.07, 23.59], [-9.6, 1.18, 23.31], [-9.55, 3.61, 23.78], [-9.05, 9.55, 23.77], [-13.09, 3.87, 24.06], [-13.19, 9.18, 23.87], [-11.28, 1.13, 25.34], [-11.26, 5.13, 25.43], [-9.4, 6.59, 24.83], [-9.53, 9.25, 43.84], [-14.7, 10.57, 43.65], [-13.08, 9.12, 43.78], [-13.31, 4.54, 43.62], [-11.27, 10.52, 43.47], [-11.29, 5.21, 43.45], [-9.25, 6.09, 43.57], [-2.1, 6.68, 43.27], [-7.86, 10.53, 43.3], [-13.14, 1.28, 43.24], [-9.61, 7.85, 42.14], [-11.06, 3.77, 41.91], [-0.09, 9.52, 41.85], [-11.58, 6.61, 41.86], [-13.18, 8.22, 41.75], [-5.67, 8.28, 41.83], [-14.75, 6.64, 41.61], [-11.21, 9.47, 41.56], [-7.78, 9.08, 41.6], [-1.66, 7.87, 41.51], [-5.75, 6.66, 40.2], [-11.04, 5.25, 40.08], [-9.25, 6.75, 40.12], [-9.58, 0.98, 39.94], [-7.54, 10.57, 39.86], [-0.01, 10.58, 39.85], [-13.02, 4.22, 39.8], [-13.34, 9.09, 39.63], [-11.55, 10.58, 39.64], [-1.83, 9.2, 39.54], [-5.9, 7.92, 38.24], [-14.82, 6.77, 38.17], [-11.38, 6.32, 38.16], [-7.86, 9.21, 38.08], [-9.42, 7.58, 38.01], [-1.89, 7.58, 38.0], [-10.98, 9.2, 37.93], [-7.46, 6.32, 37.85], [-11.53, 1.45, 37.84], [-12.93, 7.92, 37.77], [-9.5, 3.88, 36.46], [-14.81, 5.27, 36.38], [-5.49, 9.09, 36.38], [-13.33, 9.53, 36.23], [-11.29, 5.26, 36.14], [-11.3, 10.58, 36.14], [-9.26, 0.99, 36.06], [-9.58, 6.75, 35.91], [-7.78, 5.26, 35.91], [-13.09, 6.64, 35.83], [-2.14, 7.92, 34.52], [-11.06, 9.08, 34.45], [-7.62, 9.52, 34.44], [-11.62, 1.32, 34.36], [-5.66, 8.26, 34.28], [-13.18, 8.27, 34.28], [-7.22, 6.64, 34.21], [-11.21, 4.2, 34.13], [-0.25, 9.07, 34.12], [-9.17, 7.92, 34.05], [-13.26, 6.64, 32.74], [-11.05, 10.57, 32.66], [-1.73, 6.75, 32.65], [-9.57, 6.31, 32.51], [-0.02, 10.58, 32.42], [-7.54, 10.58, 32.42], [-13.02, 9.53, 32.33], [-5.82, 9.09, 32.19], [-11.54, 5.27, 32.19], [-9.33, 9.2, 32.1], [-13.43, 7.92, 30.79], [-7.32, 6.79, 30.71], [-11.39, 0.98, 30.68], [-0.34, 9.17, 30.66], [-1.89, 7.57, 30.54], [-9.43, 7.61, 30.55], [-11.01, 3.88, 30.45], [-14.96, 6.26, 30.33], [-11.55, 6.76, 30.4], [-5.42, 7.94, 30.32], [-9.5, 9.25, 29.03], [-14.82, 10.5, 28.92], [-13.03, 9.02, 28.9], [-13.35, 4.14, 28.68], [-11.29, 10.52, 28.55], [-11.34, 5.3, 28.72], [-9.36, 6.33, 28.6], [-2.03, 6.79, 28.41], [-7.72, 10.58, 28.35], [-13.13, 1.29, 28.32], [-9.55, 7.99, 27.09], [-11.06, 3.86, 26.91], [-0.1, 9.35, 27.08], [-11.97, 6.39, 26.77], [-13.24, 8.25, 26.73], [-5.55, 8.38, 26.84], [-0.01, 6.45, 26.36], [-11.3, 9.19, 26.78], [-7.64, 8.89, 26.89], [-1.74, 8.08, 26.57], [-2.01, 3.93, 43.84], [-7.18, 5.26, 43.65], [-5.56, 3.8, 43.78], [-5.8, 9.85, 43.62], [-3.75, 5.2, 43.47], [-3.77, 10.53, 43.45], [-1.73, 0.78, 43.57], [-9.62, 1.36, 43.27], [-0.34, 5.21, 43.3], [-5.62, 6.59, 43.24], [-2.09, 2.54, 42.14], [-3.54, 9.08, 41.91], [-7.61, 4.2, 41.85], [-4.06, 1.29, 41.86], [-5.66, 2.91, 41.75], [-13.19, 2.96, 41.83], [-7.23, 1.32, 41.61], [-3.69, 4.16, 41.56], [-0.26, 3.76, 41.6], [-9.18, 2.55, 41.51], [-13.27, 1.34, 40.2], [-3.52, 10.57, 40.08], [-1.73, 1.43, 40.12], [-2.06, 6.29, 39.94], [-0.02, 5.25, 39.86], [-7.53, 5.27, 39.85], [-5.5, 9.54, 39.8], [-5.82, 3.77, 39.63], [-4.03, 5.26, 39.64], [-9.35, 3.89, 39.54], [-13.42, 2.61, 38.24], [-7.3, 1.45, 38.17], [-3.86, 1.0, 38.16], [-0.34, 3.89, 38.08], [-1.9, 2.27, 38.01], [-9.41, 2.26, 38.0], [-3.46, 3.89, 37.93], [-14.98, 1.0, 37.85], [-4.01, 6.77, 37.84], [-5.41, 2.6, 37.77], [-1.98, 9.2, 36.46], [-7.29, 10.58, 36.38], [-13.01, 3.78, 36.38], [-5.81, 4.22, 36.23], [-3.77, 10.58, 36.14], [-3.78, 5.26, 36.14], [-1.74, 6.31, 36.06], [-2.06, 1.44, 35.91], [-0.26, 10.58, 35.91], [-5.57, 1.33, 35.83], [-9.66, 2.6, 34.52], [-3.54, 3.76, 34.45], [-0.1, 4.21, 34.44], [-4.1, 6.64, 34.36], [-13.18, 2.94, 34.28], [-5.66, 2.95, 34.28], [-14.73, 1.32, 34.21], [-3.69, 9.52, 34.13], [-7.77, 3.76, 34.12], [-1.65, 2.61, 34.05], [-5.74, 1.32, 32.74], [-3.53, 5.26, 32.66], [-9.25, 1.44, 32.65], [-2.05, 0.99, 32.51], [-7.54, 5.27, 32.42], [-0.02, 5.26, 32.42], [-5.5, 4.22, 32.33], [-13.34, 3.77, 32.19], [-4.02, 10.59, 32.19], [-1.81, 3.89, 32.1], [-5.88, 2.61, 30.76], [-14.8, 1.43, 30.74], [-3.85, 6.3, 30.68], [-7.89, 3.9, 30.64], [-9.41, 2.25, 30.53], [-1.89, 2.27, 30.59], [-3.44, 9.16, 30.57], [-7.45, 1.01, 30.37], [-3.96, 1.49, 30.55], [-12.93, 2.56, 30.33], [-1.98, 3.9, 28.95], [-7.34, 5.31, 28.89], [-5.53, 3.93, 28.97], [-5.77, 9.56, 28.82], [-3.82, 5.36, 28.63], [-3.75, 10.56, 28.78], [-1.69, 0.96, 28.66], [-9.61, 1.47, 28.42], [-0.3, 5.26, 28.33], [-5.58, 6.72, 28.3], [-2.25, 2.5, 27.24], [-3.51, 9.18, 27.13], [-7.7, 4.11, 27.09], [-4.26, 1.7, 27.79], [-5.77, 2.91, 26.95], [-13.15, 2.86, 26.9], [-7.3, 1.38, 26.67], [-3.73, 4.16, 26.68], [-0.23, 3.52, 26.58], [-9.12, 2.61, 26.64]], "relaxed_positions_A": [[-3.74, 6.37, 6.56], [-3.76, 4.11, 7.08], [-3.76, 1.55, 6.9], [-3.76, 7.93, 8.39], [-7.52, 5.18, 8.96], [-5.46, 1.17, 8.74], [-2.06, 1.18, 8.74], [-1.92, 3.83, 8.7], [-1.81, 9.4, 8.64], [-5.6, 3.83, 8.69], [-5.72, 9.39, 8.63], [-3.76, 1.48, 10.51], [-7.52, 1.29, 10.29], [-7.52, 9.35, 10.4], [-3.76, 4.07, 10.59], [-3.76, 6.58, 10.61], [-7.52, 6.78, 10.65], [-7.52, 2.66, 12.4], [-3.76, 0.0, 12.4], [-1.88, 6.65, 12.4], [-5.64, 6.65, 12.4], [-5.75, 9.23, 12.4], [-5.53, 4.07, 12.4], [-1.77, 9.23, 12.4], [-1.99, 4.07, 12.4], [-7.52, 6.72, 14.17], [-3.76, 6.57, 14.17], [-3.76, 3.99, 14.28], [-7.52, 9.3, 14.28], [-7.52, 1.25, 14.39], [-3.76, 1.41, 14.39], [-3.76, 7.98, 16.16], [-7.52, 5.32, 16.16], [-5.64, 1.33, 16.16], [-1.88, 1.33, 16.16], [-1.99, 3.91, 16.16], [-1.77, 9.38, 16.16], [-5.53, 3.91, 16.16], [-5.75, 9.38, 16.16], [-3.76, 1.41, 17.93], [-7.52, 1.25, 17.93], [-7.52, 9.3, 18.04], [-3.76, 3.99, 18.04], [-3.76, 6.57, 18.15], [-7.52, 6.72, 18.15], [-7.56, 2.68, 19.9], [-3.73, 10.49, 19.75], [-1.81, 6.67, 19.94], [-5.64, 6.66, 19.88], [-5.75, 9.21, 19.91], [-5.54, 4.07, 19.88], [-1.71, 9.22, 19.99], [-1.95, 4.05, 19.84], [-7.49, 6.72, 21.65], [-3.76, 6.54, 21.63], [-3.7, 4.03, 21.6], [-7.46, 9.3, 21.91], [-7.52, 1.26, 21.87], [-3.8, 1.44, 21.62], [-3.7, 8.27, 23.38], [-7.81, 5.3, 23.59], [-5.52, 1.27, 23.43], [-2.02, 1.29, 23.31], [-1.76, 3.91, 23.41], [-1.66, 9.48, 23.84], [-5.8, 3.86, 23.67], [-5.74, 9.48, 23.76], [-3.71, 1.56, 25.04], [-3.7, 4.43, 24.86], [-3.86, 6.79, 25.24], [-11.26, 6.37, 6.56], [-11.28, 4.11, 7.08], [-11.28, 1.55, 6.9], [-11.28, 7.93, 8.39], [-0.0, 5.18, 8.96], [-12.98, 1.17, 8.74], [-9.58, 1.18, 8.74], [-9.44, 3.83, 8.7], [-9.32, 9.4, 8.64], [-13.12, 3.83, 8.69], [-13.24, 9.39, 8.63], [-11.28, 1.48, 10.51], [-15.04, 1.29, 10.29], [-15.04, 9.35, 10.4], [-11.28, 4.07, 10.59], [-11.28, 6.58, 10.61], [-0.0, 6.78, 10.65], [0.0, 2.66, 12.4], [-11.28, 0.0, 12.4], [-9.4, 6.65, 12.4], [-13.16, 6.65, 12.4], [-13.27, 9.23, 12.4], [-13.05, 4.07, 12.4], [-9.29, 9.23, 12.4], [-9.51, 4.07, 12.4], [0.0, 6.72, 14.17], [-11.28, 6.57, 14.17], [-11.28, 3.99, 14.28], [0.0, 9.3, 14.28], [0.0, 1.25, 14.39], [-11.28, 1.41, 14.39], [-11.28, 7.98, 16.16], [0.0, 5.32, 16.16], [-13.16, 1.33, 16.16], [-9.4, 1.33, 16.16], [-9.51, 3.91, 16.16], [-9.29, 9.38, 16.16], [-13.05, 3.91, 16.16], [-13.27, 9.38, 16.16], [-11.28, 1.41, 17.93], [0.0, 1.25, 17.93], [0.0, 9.3, 18.04], [-11.28, 3.99, 18.04], [-11.28, 6.57, 18.15], [0.0, 6.72, 18.15], [-14.99, 2.6, 19.99], [-11.29, 10.5, 19.79], [-9.41, 6.65, 19.93], [-13.21, 6.64, 19.97], [-13.3, 9.19, 19.96], [-13.03, 4.05, 19.97], [-9.26, 9.21, 19.94], [-9.57, 4.06, 20.0], [-0.0, 6.65, 21.71], [-11.29, 6.55, 21.73], [-11.34, 4.04, 21.89], [-14.98, 9.12, 21.99], [-14.92, 1.16, 21.99], [-11.43, 1.42, 21.7], [-10.96, 8.17, 23.59], [-0.09, 4.9, 25.17], [-12.96, 1.07, 23.6], [-9.63, 1.18, 23.34], [-9.55, 3.62, 23.78], [-9.06, 9.55, 23.75], [-13.09, 3.89, 24.06], [-13.19, 9.18, 23.88], [-11.28, 1.14, 25.32], [-11.27, 5.12, 25.49], [-9.42, 6.61, 24.85], [-9.53, 9.23, 43.86], [-14.7, 10.56, 43.67], [-13.08, 9.1, 43.8], [-13.31, 4.52, 43.64], [-11.27, 10.5, 43.49], [-11.29, 5.2, 43.46], [-9.25, 6.08, 43.59], [-2.1, 6.67, 43.29], [-7.86, 10.52, 43.32], [-13.14, 1.26, 43.25], [-9.61, 7.84, 42.15], [-11.06, 3.75, 41.93], [-0.09, 9.5, 41.86], [-11.58, 6.6, 41.88], [-13.18, 8.21, 41.77], [-5.67, 8.27, 41.85], [-14.75, 6.63, 41.63], [-11.21, 9.46, 41.58], [-7.78, 9.06, 41.62], [-1.66, 7.86, 41.53], [-5.75, 6.65, 40.22], [-11.04, 5.24, 40.09], [-9.25, 6.74, 40.14], [-9.58, 0.96, 39.95], [-7.54, 10.56, 39.88], [-0.01, 10.57, 39.87], [-13.02, 4.21, 39.81], [-13.34, 9.07, 39.65], [-11.55, 10.57, 39.65], [-1.83, 9.19, 39.56], [-5.9, 7.91, 38.26], [-14.82, 6.76, 38.19], [-11.38, 6.31, 38.18], [-7.86, 9.19, 38.1], [-9.41, 7.57, 38.02], [-1.89, 7.56, 38.02], [-10.98, 9.19, 37.95], [-7.45, 6.31, 37.86], [-11.53, 1.44, 37.86], [-12.93, 7.91, 37.79], [-9.5, 3.87, 36.48], [-14.81, 5.25, 36.4], [-5.49, 9.08, 36.39], [-13.33, 9.52, 36.25], [-11.29, 5.25, 36.16], [-11.3, 10.56, 36.16], [-9.26, 0.98, 36.07], [-9.58, 6.74, 35.93], [-7.78, 5.25, 35.92], [-13.09, 6.63, 35.84], [-2.14, 7.91, 34.54], [-11.06, 9.06, 34.47], [-7.62, 9.51, 34.46], [-11.62, 1.31, 34.37], [-5.66, 8.25, 34.3], [-13.18, 8.25, 34.3], [-7.21, 6.63, 34.23], [-11.21, 4.19, 34.14], [-0.25, 9.06, 34.14], [-9.17, 7.91, 34.06], [-13.26, 6.63, 32.76], [-11.05, 10.56, 32.68], [-1.73, 6.74, 32.67], [-9.57, 6.3, 32.53], [-0.02, 10.57, 32.44], [-7.54, 10.57, 32.44], [-13.02, 9.52, 32.35], [-5.82, 9.08, 32.21], [-11.54, 5.26, 32.2], [-9.33, 9.19, 32.12], [-13.43, 7.9, 30.82], [-7.32, 6.78, 30.74], [-11.39, 0.97, 30.7], [-0.34, 9.16, 30.68], [-1.89, 7.55, 30.57], [-9.42, 7.58, 30.59], [-11.01, 3.87, 30.48], [-14.95, 6.25, 30.35], [-11.54, 6.75, 30.43], [-5.42, 7.92, 30.36], [-9.49, 9.24, 29.06], [-14.81, 10.49, 28.96], [-13.03, 9.01, 28.93], [-13.35, 4.12, 28.72], [-11.29, 10.51, 28.6], [-11.33, 5.28, 28.76], [-9.36, 6.31, 28.64], [-2.02, 6.77, 28.44], [-7.72, 10.56, 28.39], [-13.12, 1.27, 28.35], [-9.55, 7.97, 27.15], [-11.06, 3.84, 26.95], [-0.11, 9.33, 27.12], [-11.97, 6.37, 26.82], [-13.24, 8.24, 26.79], [-5.54, 8.35, 26.91], [-0.01, 6.43, 26.41], [-11.3, 9.19, 26.82], [-7.64, 8.86, 26.93], [-1.73, 8.04, 26.62], [-2.01, 3.92, 43.86], [-7.18, 5.24, 43.67], [-5.56, 3.79, 43.8], [-5.79, 9.84, 43.64], [-3.75, 5.18, 43.49], [-3.77, 10.52, 43.46], [-1.73, 0.76, 43.59], [-9.62, 1.35, 43.29], [-0.34, 5.2, 43.32], [-5.62, 6.58, 43.25], [-2.09, 2.52, 42.15], [-3.54, 9.07, 41.93], [-7.61, 4.19, 41.86], [-4.06, 1.28, 41.88], [-5.66, 2.89, 41.77], [-13.19, 2.95, 41.85], [-7.23, 1.31, 41.63], [-3.69, 4.14, 41.58], [-0.26, 3.75, 41.62], [-9.18, 2.54, 41.53], [-13.27, 1.33, 40.22], [-3.52, 10.56, 40.09], [-1.73, 1.42, 40.14], [-2.06, 6.28, 39.95], [-0.02, 5.24, 39.88], [-7.53, 5.25, 39.87], [-5.5, 9.52, 39.81], [-5.82, 3.76, 39.65], [-4.03, 5.25, 39.65], [-9.35, 3.87, 39.56], [-13.42, 2.59, 38.26], [-7.3, 1.44, 38.19], [-3.86, 0.99, 38.18], [-0.34, 3.87, 38.1], [-1.9, 2.25, 38.02], [-9.41, 2.24, 38.02], [-3.46, 3.87, 37.95], [-14.97, 0.99, 37.86], [-4.01, 6.75, 37.86], [-5.41, 2.59, 37.79], [-1.98, 9.19, 36.48], [-7.29, 10.57, 36.4], [-13.01, 3.76, 36.39], [-5.81, 4.2, 36.25], [-3.77, 10.57, 36.16], [-3.78, 5.25, 36.16], [-1.74, 6.29, 36.07], [-2.06, 1.42, 35.93], [-0.26, 10.56, 35.92], [-5.57, 1.31, 35.84], [-9.66, 2.59, 34.54], [-3.54, 3.74, 34.47], [-0.1, 4.19, 34.46], [-4.1, 6.63, 34.37], [-13.18, 2.93, 34.3], [-5.66, 2.94, 34.3], [-14.73, 1.31, 34.23], [-3.69, 9.51, 34.14], [-7.77, 3.74, 34.14], [-1.65, 2.59, 34.06], [-5.74, 1.31, 32.76], [-3.53, 5.24, 32.68], [-9.25, 1.42, 32.67], [-2.05, 0.98, 32.53], [-7.53, 5.25, 32.44], [-0.02, 5.25, 32.44], [-5.5, 4.2, 32.35], [-13.34, 3.76, 32.21], [-4.02, 10.57, 32.2], [-1.81, 3.87, 32.12], [-5.88, 2.6, 30.8], [-14.8, 1.42, 30.76], [-3.86, 6.29, 30.7], [-7.89, 3.89, 30.65], [-9.4, 2.23, 30.56], [-1.88, 2.24, 30.63], [-3.44, 9.14, 30.6], [-7.45, 1.0, 30.39], [-3.95, 1.48, 30.57], [-12.92, 2.55, 30.37], [-1.98, 3.89, 28.98], [-7.34, 5.3, 28.94], [-5.53, 3.91, 29.0], [-5.77, 9.53, 28.85], [-3.82, 5.34, 28.67], [-3.74, 10.54, 28.82], [-1.69, 0.94, 28.7], [-9.61, 1.44, 28.45], [-0.3, 5.25, 28.37], [-5.58, 6.7, 28.34], [-2.25, 2.49, 27.29], [-3.5, 9.15, 27.18], [-7.7, 4.09, 27.14], [-4.24, 1.68, 27.81], [-5.76, 2.9, 27.01], [-13.15, 2.85, 26.95], [-7.3, 1.36, 26.73], [-3.74, 4.14, 26.72], [-0.23, 3.51, 26.61], [-9.12, 2.59, 26.69]], "largest_force_eV_per_A": 0.075}, "notes_on_the_results": {"warnings": ["MgSc₂S₄'s bare levels, and so the dipole, are those of its partly filled plane, and may be far from a real surface's. So may the line-up, where the crystals hardly bond.", "The joined cell has rearranged, moving an atom of S in MgSc₂S₄ by 2.0 Å, and another search could end elsewhere.", "Alone, the slab of MgSc₂S₄ has rearranged, moving an atom of S by 1.5 Å. Its bare levels are that slab's, and the work is measured against it."]}, "run_times": ["structure search with the learned potential PET-MAD and D3 (340 atoms): 980 s on 16 vCPUs (AMD EPYC).", "r²SCAN+rVV10 potentials and edges of a bulk crystal in our DFT code, 2 runs (14 to 40 atoms): 9 to 10 s each on 16 vCPUs (AMD EPYC).", "HSE06 band edges of a bulk crystal in our DFT code (14 atoms): 12 s on 16 vCPUs (AMD EPYC).", "HSE06 band edges of a bulk crystal in our DFT code (40 atoms): 116 s on 60 vCPUs (AMD EPYC).", "r²SCAN+rVV10 relaxation of a slab in our DFT code, 5 runs (140 to 340 atoms): 150 to 3,291 s each on 16 vCPUs (AMD EPYC).", "r²SCAN+rVV10 single point of a slab in our DFT code, 5 runs (140 to 340 atoms): 75 to 792 s each on 16 vCPUs (AMD EPYC, Intel Xeon)."]}